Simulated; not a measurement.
{"formula": "HfMn4Pt15", "space_group": "P4/mmm", "property": "magnetocrystalline anisotropy and orbital moments", "method": {"name": "r²SCAN with spin–orbit coupling, in the projected form, by second variation, summed by tetrahedra", "program": "dft", "known_error": "On 20 ferromagnetic metals in our tests, given their measured structures and orders, it had the measured easy direction for 16 and the anisotropy constant within a factor of two for 10, but another order can reverse its sign. r²SCAN has no unique form for spins that can tilt. On 60 random magnets with small cells, in the DFT code but with smearing, older PAW data and coarser k-meshes, the spin–orbit part in its multicollinear form, which we trust less, differed from the projected form's by a median of 21%, and had the other sign for 6. In the projected form, second variation came within 10% of self-consistent runs for 56 of the 58 of those that had both."}, "notes": ["With so heavy an element, second variation can be a third off a self-consistent result.", "The anisotropy is for 0 K, and includes the dipolar energy. We haven't tested the orbital moments against measurements.", "An element's sites are numbered as they come in the structure.", "The remaining notes are on the crystal's structure and ground state.", "r²SCAN can give a metal moments that are too large, or that the real one lacks, and can choose the wrong order."], "structure": {"cell": {"a": 3.932, "c": 19.638}, "sites": [["Hf", "1a", 0, 0, 0], ["Mn", "2g", 0, 0, 0.2044], ["Mn", "2g", 0, 0, 0.401], ["Pt", "1c", 0.5, 0.5, 0], ["Pt", "2e", 0, 0.5, 0.5], ["Pt", "2h", 0.5, 0.5, 0.2025], ["Pt", "2h", 0.5, 0.5, 0.4011], ["Pt", "4i", 0, 0.5, 0.1027], ["Pt", "4i", 0, 0.5, 0.3022]], "relaxed_in": "r²SCAN", "starting_structure": "a guess, made by putting other elements into another crystal's structure, and relaxing or resizing it with learned potentials"}, "values": {"anisotropy_constant_MJ_per_m3": -0.43, "anisotropy_energy_meV_per_magnetic_atom": -0.21, "easy_plane_at_right_angles_to": "c", "direction_is_clear_of_the_k_point_error": true, "field_that_turns_it_out_of_the_plane_T": 1.5, "spin_magnetisation_T": 0.72, "orbital_moments_μB": {"spins along c": {"Hf": 0.006, "Mn1": 0.024, "Mn2": 0.022, "Pt1": 0.011, "Pt2": 0.027, "Pt3": 0.014, "Pt4": 0.03, "Pt5": 0.012, "Pt6": 0.021}, "spins along [110]": {"Hf": 0.008, "Mn1": 0.025, "Mn2": 0.021, "Pt1": 0.011, "Pt2": 0.027, "Pt3": 0.003, "Pt4": 0.027, "Pt5": 0.012, "Pt6": 0.023}}}, "ground_state": {"method": "r²SCAN", "program": "dft", "energy_above_hull_meV_per_atom": 3, "magnetic_order": "ferromagnetic"}, "notes_on_the_results": {"notes": ["Spin–orbit coupling is added to the collinear state by second variation. In r²SCAN the spin moments within atomic spheres are Mn1 4.12, Mn2 4.06, Pt1 0.05, Pt2 0.23, Pt3 0.16, Pt4 0.23, Pt5 0.10, Pt6 0.22 μB.", "The spins lie in the plane at right angles to c. Along c they cost 0.206 meV per magnetic atom more, so K = −0.43 MJ/m³, to within about 0.06 from the k-points and how they are summed. Within the plane, [110] is easier than a by 0.046 meV per magnetic atom.", "In meV per magnetic atom, the energy along [110] less that along c is made of −0.203 from spin–orbit coupling in second variation with smearing, +0.020 from removing the smearing and −0.023 from the dipolar fields between the atoms (without a sample's shape). Half the change in each element's spin–orbit energy is Hf −0.002, Mn +0.047, Pt −0.248. That splits what two elements cause together equally between them, and would add up to the first part if second order were exact.", "Orbital moments are means over a site's atoms, projected on orthogonalised (Löwdin) atomic orbitals, in second variation, and positive where parallel to the atom's spin.", "As a magnet it has no easy axis, and so no magnetic hardness.", "The dipolar part is summed over the spin density of the run without spin–orbit coupling. It leaves out each atom's field on itself, taking an atom to be all the points that lie nearest to it.", "In its projected form, r²SCAN sees the spin density only along the direction that is being tested, so a tilt of the spins away from that direction has no exchange field.", "The finest k-mesh has 4,374 points. The directions' energies are summed on it by tetrahedra, which have no smearing but converge more slowly with the k-mesh. The density, the spin and orbital moments and the elements' shares have a Gaussian smearing of 0.1 eV. The PAW data and the cutoff, of 627 eV, are the defaults of the DFT code."]}, "run_times": {"this_property": ["r²SCAN single point (20 atoms, 162 k-points, spin-polarised): 54 s on 8 vCPUs (Intel Xeon).", "NumPy and SciPy, dipolar sum over the spin density: 13 s on 8 vCPUs (Intel Xeon).", "r²SCAN single point with force-theorem magnetic anisotropy, continued from the converged state, 3 runs (20 atoms, 162 k-points, spin-polarised): from 3.2 min to 18 min (4,374-point k-mesh for the non-self-consistent bands) on 8 vCPUs (Intel Xeon), summing to 31 min.", "Together these used 4.3 vCPU-hours."]}}